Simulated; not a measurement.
{"formula": "Fr2PdCl6", "space_group": "Fm-3m", "property": "effective masses", "method": {"name": "r²SCAN+rVV10 without spin–orbit coupling or phonons, as the bare bands' conductivity masses, averaged over each edge's carriers at 300 K", "program": "The DFT code and BoltzTraP2 26.3.1"}, "notes": ["The distance to the next band is the least at one k-point, among the states within 0.1 eV of the edge.", "Spin–orbit coupling on its heavy atoms can change the masses markedly.", "Spin–orbit coupling splits a degenerate valence top, and in our tests on nine cubic crystals made the holes' density-of-states mass 1.8 times lighter.", "The remaining notes are on the crystal's structure and ground state.", "Nearly all the compounds of Fr from which the hull is built are copies of like elements' compounds, so a missing competing phase is likelier than usual.", "In our tests on compounds of Rh, Ir, Pd, Pt or Au with oxygen or a halogen, the gap in r²SCAN+rVV10 was typically 30 to 50% narrower than HSE06's, which may itself be too wide."], "caution": "Some of these results are doubtful; see the notes after them.", "structure": {"cell": {"a": 10.297}, "sites": [["Fr", "8c", 0.25, 0.25, 0.25], ["Pd", "4a", 0, 0, 0], ["Cl", "24e", 0.2269, 0, 0]], "relaxed_in": "r²SCAN+rVV10", "starting_structure": "a guess, made by putting other elements into another crystal's structure, with its cell estimated from like compounds, by learned potentials and a fit to DFT's volumes"}, "values": {"electron_mass_mₑ": 1.1, "electron_density_of_states_mass_mₑ": 2.1, "effective_density_of_conduction_states_at_300_K_per_cm3": 7.6e+19, "conduction_bottom_at": "X", "distance_to_the_next_conduction_band_eV": 0.48, "hole_mass_mₑ": 3.6, "hole_density_of_states_mass_mₑ": 12, "effective_density_of_valence_states_at_300_K_per_cm3": 1e+21, "valence_top_at": "Γ", "distance_to_the_next_valence_band_eV": 0.0}, "ground_state": {"method": "r²SCAN+rVV10", "program": "dft", "energy_above_hull_meV_per_atom": 0, "magnetic_order": "none"}, "notes_on_the_results": {"notes": ["Three bands meet at the valence top."], "on_the_method": {"known_error": "We have no test on bands as narrow as its holes', whose masses depend strongly on the functional, and whose real carriers often hop as small polarons."}}, "run_times": {"this_property": ["r²SCAN+rVV10 single point with band energies, 2 runs (9 atoms, 4×4×4 k-mesh): 25 s (bands at 16 k-points) and 49 s (bands at 1 k-point) on 4 vCPUs (Intel Xeon).", "r²SCAN+rVV10 single point with band energies, 4 runs (9 atoms, 4×4×4 k-mesh): from 13 s (bands at 88 k-points) to 28 s (bands at 101 k-points) on 16 vCPUs, summing to 80 s.", "BoltzTraP2, band interpolation and Boltzmann transport (9 atoms, 11 bands, 173 irreducible k-points): 8 s on 4 vCPUs (AMD EPYC).", "Together these used 27 vCPU-minutes."]}}